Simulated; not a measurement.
{"material": "Pbca HfO₂(010) on P6₃/mmc YCuO₂(10-10)", "family": "junctions of semiconductors and insulators", "design": {"substrate": "YCuO2", "film": "HfO2 Pbca", "fit": 1}, "method": "One abrupt interface between two stoichiometric slabs in vacuum, at 0 K, with the film strained to the substrate. Indices are on the axes of each space group's standard setting. Each crystal was relaxed beforehand in r²SCAN+rVV10 in VASP. The learned potential PET-MAD ranked its faces and endings, and with D3 chose the arrangement, and but for magnetic metals and some other magnets set the film's thinning and inner displacements and each slab's far face, which DFT holds as they are. r²SCAN+rVV10 in our DFT code (PAW, 480 eV, dipole correction) relaxed up to 6 Å on each side of the interface, and the same atoms of each slab alone, for up to three pairs of endings. The values are those of the pair with the highest work of separation less the cost of its two cuts, which is the potential's less what the bare slabs gain in DFT. Band edges are those of the unstrained bulk crystals in HSE06, plus any spin–orbit shift from r²SCAN in VASP, lined up by the atoms' potentials in each slab's middle, and followed to the interface along any field there.", "check_against_measurements": {"summary": "The valence offsets were compared with published measurements on 103 pairs, whatever face was measured, and the conduction offsets on 40, many of them derived from measured gaps. They were 0.91 and 0.93 eV off (root mean square). Half of the valence offsets were within 0.38 eV, but 19 missed by over 1 eV, and the worst by 3.9 eV. Sorted afterwards, those with a face that is said to be made neutral by a partly filled plane, or with a warning of a field, did no better than predicting no change, and those with a gap of over 6 eV were about 1.2 eV off. The work and the dipole are unchecked. About a fifth of the library was added after this comparison: most of its magnets, ordered alloys and semimetals, every crystal of over 24 atoms, and those with Pr, Nd or a noble gas.", "properties": {"valence offset": {"bar": "missed, with a mean error in a change of 0.92 eV, against a bar of 0.35 and 1.76 for predicting no change", "least_change_taken_as_resolved": "0.95 eV"}, "conduction offset": {"bar": "missed, with a mean error in a change of 0.70 eV, against a bar of 0.35 and 1.42 for predicting no change", "least_change_taken_as_resolved": "0.95 eV"}}}, "warnings": ["Nothing tests how far the two crystals would react in time, or whether this interface could be grown. Other faces, endings or oxygen contents can give very different values."], "caution": "Some of these results are doubtful; see the notes after them.", "substrate": {"formula": "YCuO2", "space_group": "P6_3/mmc", "lattice_lengths_A": [3.519, 3.519, 11.347], "face": "(10-10)", "cells_in_the_ending": 1, "outer_planes_before_relaxing": "CuO₂, Y₂ at 1.0 Å, CuO₂ at 2.0 Å", "on_the_relaxed_bare_face": "each element's outermost atom lies at a depth of 0.0 Å for O, 0.0 Å for Cu and 0.9 Å for Y", "hse06_gap_eV": 3.93, "r2scan_rvv10_gap_without_spin_orbit_coupling_eV": 2.94, "spin_orbit_coupling_included": true, "bare_ionisation_energy_eV": 5.76, "bare_electron_affinity_eV": 1.83}, "film": {"formula": "HfO2", "space_group": "Pbca", "lattice_lengths_A": [5.037, 9.968, 5.214], "face": "(010)", "cells_in_the_ending": 1, "outer_planes_before_relaxing": "O₂, Hf₂ at 0.9 Å, O₂ at 1.8 Å, O₂ at 2.3 Å", "on_the_relaxed_bare_face": "each element's outermost atom lies at a depth of 0.0 Å for O and 1.0 Å for Hf", "note": "The lattice lengths are the unstrained crystal's, and the bare levels the strained film's.", "hse06_gap_eV": 6.01, "r2scan_rvv10_gap_without_spin_orbit_coupling_eV": 4.88, "spin_orbit_coupling_included": true, "bare_ionisation_energy_eV": 8.84, "bare_electron_affinity_eV": 2.83}, "fit": "3 cells of HfO₂(010) on 2 of YCuO₂(10-10), with [10-1] along [1-210], in 79.9 Å² and 240 atoms; the film is strained by +4.8% and −3.3% in the plane and −0.2% along its normal", "values": {"valence_offset_eV": -1.81, "conduction_offset_eV": 0.27, "work_of_separation_J_per_m2": 2.26, "shortest_distance_across_A": 1.87, "interface_dipole_eV": 1.27, "alignment": "straddling (type I), with the lower conduction edge in YCuO₂ and the higher valence edge in YCuO₂"}, "standard_errors": {}, "definitions": {"valence_offset_eV": "The film's valence edge less the substrate's.", "conduction_offset_eV": "The film's conduction edge less the substrate's.", "work_of_separation_J_per_m2": "The energy to part the interface into two relaxed slabs, with the film still strained.", "shortest_distance_across_A": "The shortest distance between an atom of the substrate and one of the film.", "interface_dipole_eV": "How far joining raises the film's levels against the substrate's, from where a common vacuum level puts them."}, "search": ["the learned potential PET-MAD, with D3's dispersion, relaxed 32 placings, and has a work of separation of 2.30 J/m² for this one", "YCuO₂ ends, before relaxing and in one cell of its face, in CuO₂, Y₂ at 1.0 Å, CuO₂ at 2.0 Å", "HfO₂ ends, before relaxing and in one cell of its face, in O₂, Hf₂ at 0.9 Å, O₂ at 1.8 Å, O₂ at 2.3 Å"], "other_endings": [], "bonding": "shortest distance across 1.87 Å (O–Cu, the film's atom first); contacts within 1.17 times their covalent radii and 0.7 Å of both atoms' shortest: O–Cu 1.3 per nm² at 1.87 Å, Hf–O 5.0 per nm² at 1.95–2.08 Å, O–Y 6.3 per nm² at 2.19–2.40 Å", "structure": {"cell_A": [[-7.038, 0.0, 0.0], [-3.519, -11.347, 0.0], [0.0, 0.0, 50.4]], "symbols": "Cu O O Y Y Cu O O Cu O O Y Y Cu O O Cu O O Y Y Cu O O Cu O O Y Y Cu O O Cu O O Y Y Cu O O Cu O O Y Y Cu O O Cu O O Y Y Cu O O Cu O O Y Y Cu O O Cu O O Y Y Cu O O Cu O O Y Y Cu O O Cu O O Y Y Cu O O Cu O O Y Y Cu O O O O Hf Hf O O O O Hf Hf O O O O Hf Hf O O O O Hf Hf O O O O Hf Hf O O O O Hf Hf O O O O Hf Hf O O O O Hf Hf O O O O Hf Hf O O O O Hf Hf O O O O Hf Hf O O O O Hf Hf O O O O Hf Hf O O O O Hf Hf O O O O Hf Hf O O O O Hf Hf O O O O Hf Hf O O O O Hf Hf O O O O Hf Hf O O O O Hf Hf O O O O Hf Hf O O O O Hf Hf O O O O Hf Hf O O O O Hf Hf O O", "substrate_atoms": 96, "positions_from_the_learned_potential_A": [[-7.03, -8.51, 6.58], [-7.03, -10.32, 6.54], [-7.04, -6.71, 6.55], [-5.28, -11.17, 7.47], [-5.28, -5.86, 7.47], [-3.52, -2.84, 8.53], [-3.51, -1.03, 8.44], [-3.52, -4.64, 8.44], [-5.28, -8.51, 9.49], [-5.28, -10.32, 9.5], [-5.28, -6.7, 9.5], [-3.52, -0.04, 10.49], [-7.04, -5.63, 10.49], [-5.28, -2.84, 11.51], [-5.28, -1.02, 11.51], [-5.28, -4.65, 11.51], [-7.04, -8.51, 12.52], [-7.04, -10.32, 12.52], [-7.04, -6.7, 12.52], [-1.76, 0.0, 13.54], [-5.28, -5.67, 13.54], [-3.52, -2.84, 14.56], [-3.52, -1.02, 14.56], [-3.52, -4.65, 14.56], [-5.28, -8.51, 15.57], [-5.28, -10.32, 15.57], [-5.28, -6.7, 15.57], [-3.52, 0.0, 16.59], [-7.04, -5.67, 16.59], [-5.28, -2.84, 17.6], [-5.28, -1.02, 17.6], [-5.28, -4.65, 17.6], [-7.04, -8.5, 18.67], [-7.07, -10.31, 18.61], [-7.01, -6.68, 18.64], [-1.82, -0.04, 19.62], [-5.24, -5.63, 19.66], [-3.47, -2.96, 20.75], [-3.59, -1.16, 20.58], [-3.47, -4.78, 20.8], [-5.63, -8.52, 21.47], [-5.59, -10.31, 21.58], [-5.33, -6.76, 21.59], [-3.63, -0.2, 22.64], [-6.9, -5.55, 22.78], [-6.41, -2.33, 23.43], [-5.65, -0.62, 23.67], [-4.95, -5.46, 23.92], [-3.51, -8.51, 6.58], [-3.52, -10.32, 6.54], [-3.52, -6.71, 6.55], [-8.79, -11.17, 7.47], [-8.8, -5.86, 7.47], [-7.04, -2.84, 8.53], [-7.03, -1.03, 8.44], [-7.04, -4.64, 8.44], [-8.8, -8.51, 9.49], [-8.8, -10.32, 9.5], [-8.8, -6.7, 9.5], [-7.04, -0.04, 10.49], [-3.52, -5.63, 10.49], [-1.76, -2.84, 11.51], [-1.76, -1.02, 11.51], [-1.76, -4.65, 11.51], [-3.52, -8.51, 12.52], [-3.52, -10.32, 12.52], [-3.52, -6.7, 12.52], [-5.28, 0.0, 13.54], [-8.8, -5.67, 13.54], [-7.04, -2.84, 14.56], [-7.04, -1.02, 14.56], [-7.04, -4.65, 14.56], [-8.8, -8.51, 15.57], [-8.8, -10.32, 15.57], [-8.8, -6.7, 15.57], [-7.04, 0.0, 16.59], [-3.52, -5.67, 16.59], [-1.76, -2.84, 17.6], [-1.76, -1.02, 17.6], [-1.76, -4.65, 17.6], [-3.52, -8.5, 18.62], [-3.56, -10.31, 18.62], [-3.48, -6.68, 18.64], [-5.32, -0.02, 19.62], [-8.74, -5.61, 19.67], [-7.05, -2.72, 20.82], [-7.09, -0.9, 20.75], [-6.97, -4.53, 20.71], [-8.44, -8.5, 21.46], [-8.73, -10.27, 21.58], [-8.51, -6.72, 21.6], [-3.65, -10.81, 22.61], [-3.38, -6.22, 22.7], [-2.04, -2.84, 23.23], [-1.6, -1.07, 23.5], [-2.12, -4.64, 23.6], [-8.57, -9.62, 43.86], [-6.21, -8.29, 43.77], [-6.94, -9.84, 42.76], [-6.5, -6.61, 42.79], [-4.94, -10.2, 41.99], [-3.32, -8.17, 41.95], [-6.83, -8.3, 41.35], [-8.56, -10.19, 41.35], [-4.88, -8.43, 40.52], [-1.69, -0.53, 40.51], [-3.24, -9.19, 39.54], [-5.86, -10.16, 39.58], [-7.65, -8.28, 38.76], [-5.01, -7.32, 38.79], [-6.94, -10.03, 37.83], [-6.69, -6.53, 37.83], [-3.21, -0.74, 36.91], [-5.07, -10.12, 36.9], [-5.08, -6.34, 36.44], [-6.75, -8.31, 36.46], [-4.88, -8.39, 35.53], [-1.6, -0.55, 35.53], [-4.18, -10.14, 34.59], [-6.8, -11.1, 34.57], [-8.56, -9.21, 33.81], [-5.93, -8.25, 33.79], [-6.88, -10.01, 32.85], [-6.64, -6.5, 32.85], [-4.99, -10.2, 31.92], [-3.33, -8.23, 31.94], [-6.83, -8.23, 31.49], [-8.49, -10.2, 31.47], [-4.93, -8.42, 30.56], [-1.66, -0.58, 30.56], [-3.25, -9.2, 29.59], [-5.87, -10.17, 29.59], [-7.62, -8.27, 28.78], [-5.01, -7.28, 28.86], [-6.94, -10.04, 27.86], [-6.65, -6.51, 27.86], [-3.23, -0.74, 27.0], [-5.04, -10.14, 26.95], [-5.04, -6.35, 26.49], [-6.7, -8.34, 26.42], [-4.76, -8.43, 25.66], [-1.7, -0.48, 25.5], [-4.45, -10.08, 24.54], [-6.96, -11.02, 24.76], [-1.53, -2.05, 43.86], [-6.21, -0.73, 43.77], [-6.94, -2.28, 42.76], [-10.02, -10.39, 42.79], [-4.94, -2.64, 41.99], [-3.32, -0.6, 41.95], [-6.83, -0.74, 41.35], [-1.53, -2.63, 41.35], [-4.88, -0.87, 40.52], [-5.2, -4.31, 40.51], [-3.24, -1.62, 39.54], [-5.86, -2.59, 39.58], [-0.62, -0.72, 38.76], [-8.53, -11.1, 38.79], [-6.94, -2.47, 37.83], [-10.21, -10.31, 37.83], [-6.73, -4.52, 36.91], [-5.07, -2.56, 36.9], [-8.6, -10.12, 36.44], [-6.75, -0.74, 36.46], [-4.88, -0.83, 35.53], [-5.12, -4.33, 35.53], [-4.18, -2.57, 34.59], [-6.8, -3.54, 34.57], [-1.53, -1.65, 33.81], [-5.93, -0.68, 33.79], [-6.88, -2.44, 32.85], [-10.16, -10.29, 32.85], [-4.99, -2.63, 31.92], [-3.33, -0.66, 31.94], [-6.83, -0.67, 31.49], [-1.46, -2.63, 31.47], [-4.93, -0.85, 30.56], [-5.18, -4.36, 30.56], [-3.25, -1.64, 29.58], [-5.91, -2.62, 29.62], [-0.59, -0.73, 28.81], [-8.52, -11.09, 28.83], [-6.96, -2.48, 27.85], [-10.21, -10.35, 27.91], [-6.76, -4.54, 26.89], [-5.09, -2.56, 27.02], [-8.66, -10.05, 26.5], [-6.79, -0.73, 26.43], [-4.89, -0.88, 25.6], [-5.08, -4.29, 25.49], [-4.18, -2.58, 24.71], [-6.84, -3.84, 24.42], [-5.05, -5.84, 43.86], [-2.69, -4.51, 43.77], [-3.42, -6.06, 42.76], [-2.98, -2.83, 42.79], [-8.46, -6.42, 41.99], [-6.83, -4.39, 41.95], [-3.31, -4.52, 41.35], [-5.04, -6.41, 41.35], [-8.4, -4.65, 40.52], [-8.72, -8.1, 40.51], [-6.76, -5.4, 39.54], [-2.34, -6.38, 39.58], [-4.14, -4.5, 38.76], [-1.49, -3.54, 38.79], [-3.42, -6.25, 37.83], [-3.17, -2.74, 37.83], [-3.21, -8.3, 36.91], [-8.59, -6.34, 36.9], [-1.56, -2.55, 36.44], [-3.23, -4.52, 36.46], [-8.4, -4.61, 35.53], [-8.64, -8.12, 35.53], [-7.69, -6.36, 34.59], [-3.29, -7.32, 34.57], [-5.04, -5.43, 33.81], [-2.41, -4.46, 33.79], [-3.36, -6.23, 32.85], [-3.12, -2.72, 32.85], [-8.51, -6.41, 31.92], [-6.84, -4.45, 31.94], [-3.31, -4.45, 31.49], [-4.97, -6.41, 31.47], [-8.45, -4.63, 30.56], [-8.7, -8.14, 30.56], [-6.77, -5.41, 29.56], [-2.35, -6.39, 29.62], [-4.12, -4.48, 28.82], [-1.5, -3.54, 28.81], [-3.44, -6.2, 27.91], [-3.16, -2.73, 27.84], [-3.27, -8.27, 27.0], [-8.6, -6.39, 26.96], [-1.56, -2.56, 26.38], [-3.2, -4.54, 26.49], [-8.4, -4.67, 25.53], [-8.64, -8.02, 25.69], [-7.73, -6.54, 24.63], [-3.18, -7.78, 24.42]], "relaxed_positions_A": [[-7.03, -8.51, 6.58], [-7.03, -10.32, 6.54], [-7.04, -6.71, 6.55], [-5.28, -11.17, 7.47], [-5.28, -5.86, 7.47], [-3.52, -2.84, 8.53], [-3.51, -1.03, 8.44], [-3.52, -4.64, 8.44], [-5.28, -8.51, 9.49], [-5.28, -10.32, 9.5], [-5.28, -6.7, 9.5], [-3.52, -0.04, 10.49], [-7.04, -5.63, 10.49], [-5.28, -2.84, 11.51], [-5.28, -1.02, 11.51], [-5.28, -4.65, 11.51], [-7.04, -8.51, 12.52], [-7.04, -10.32, 12.52], [-7.04, -6.7, 12.52], [-1.76, 0.0, 13.54], [-5.28, -5.67, 13.54], [-3.52, -2.84, 14.56], [-3.52, -1.02, 14.56], [-3.52, -4.65, 14.56], [-5.28, -8.51, 15.57], [-5.28, -10.32, 15.57], [-5.28, -6.7, 15.57], [-3.52, 0.0, 16.59], [-7.04, -5.67, 16.59], [-5.28, -2.84, 17.6], [-5.28, -1.02, 17.6], [-5.28, -4.65, 17.6], [-7.04, -8.5, 18.69], [-7.07, -10.32, 18.62], [-7.0, -6.68, 18.64], [-1.82, -0.05, 19.62], [-5.24, -5.63, 19.66], [-3.46, -2.97, 20.77], [-3.59, -1.17, 20.58], [-3.46, -4.78, 20.8], [-5.6, -8.51, 21.48], [-5.59, -10.31, 21.58], [-5.34, -6.75, 21.59], [-3.63, -0.21, 22.64], [-6.91, -5.53, 22.79], [-6.52, -2.32, 23.37], [-5.65, -0.63, 23.68], [-4.95, -5.43, 23.91], [-3.51, -8.51, 6.58], [-3.52, -10.32, 6.54], [-3.52, -6.71, 6.55], [-8.79, -11.17, 7.47], [-8.8, -5.86, 7.47], [-7.04, -2.84, 8.53], [-7.03, -1.03, 8.44], [-7.04, -4.64, 8.44], [-8.8, -8.51, 9.49], [-8.8, -10.32, 9.5], [-8.8, -6.7, 9.5], [-7.04, -0.04, 10.49], [-3.52, -5.63, 10.49], [-1.76, -2.84, 11.51], [-1.76, -1.02, 11.51], [-1.76, -4.65, 11.51], [-3.52, -8.51, 12.52], [-3.52, -10.32, 12.52], [-3.52, -6.7, 12.52], [-5.28, 0.0, 13.54], [-8.8, -5.67, 13.54], [-7.04, -2.84, 14.56], [-7.04, -1.02, 14.56], [-7.04, -4.65, 14.56], [-8.8, -8.51, 15.57], [-8.8, -10.32, 15.57], [-8.8, -6.7, 15.57], [-7.04, 0.0, 16.59], [-3.52, -5.67, 16.59], [-1.76, -2.84, 17.6], [-1.76, -1.02, 17.6], [-1.76, -4.65, 17.6], [-3.52, -8.5, 18.63], [-3.56, -10.32, 18.63], [-3.47, -6.68, 18.64], [-5.32, -0.02, 19.62], [-8.73, -5.61, 19.67], [-7.06, -2.71, 20.86], [-7.1, -0.9, 20.76], [-6.97, -4.52, 20.7], [-8.47, -8.5, 21.48], [-8.72, -10.28, 21.58], [-8.49, -6.72, 21.61], [-3.65, -10.81, 22.6], [-3.39, -6.21, 22.69], [-2.05, -2.85, 23.22], [-1.59, -1.07, 23.51], [-2.09, -4.65, 23.61], [-8.57, -9.61, 43.85], [-6.21, -8.29, 43.75], [-6.94, -9.84, 42.75], [-6.5, -6.61, 42.78], [-4.94, -10.2, 41.98], [-3.32, -8.16, 41.94], [-6.83, -8.3, 41.34], [-8.56, -10.19, 41.34], [-4.88, -8.43, 40.51], [-1.69, -0.53, 40.5], [-3.24, -9.18, 39.53], [-5.86, -10.16, 39.57], [-7.66, -8.28, 38.75], [-5.01, -7.32, 38.78], [-6.94, -10.03, 37.82], [-6.69, -6.52, 37.81], [-3.22, -0.74, 36.9], [-5.07, -10.12, 36.88], [-5.08, -6.33, 36.43], [-6.75, -8.3, 36.45], [-4.88, -8.39, 35.52], [-1.6, -0.55, 35.52], [-4.18, -10.14, 34.58], [-6.81, -11.1, 34.56], [-8.56, -9.21, 33.8], [-5.93, -8.24, 33.78], [-6.88, -10.01, 32.84], [-6.64, -6.5, 32.84], [-4.99, -10.19, 31.91], [-3.33, -8.22, 31.93], [-6.83, -8.23, 31.47], [-8.49, -10.19, 31.46], [-4.94, -8.41, 30.54], [-1.66, -0.57, 30.54], [-3.26, -9.21, 29.59], [-5.89, -10.18, 29.59], [-7.64, -8.28, 28.78], [-5.02, -7.29, 28.84], [-6.94, -10.04, 27.85], [-6.65, -6.5, 27.85], [-3.22, -0.73, 27.0], [-5.04, -10.13, 26.96], [-5.04, -6.35, 26.49], [-6.69, -8.34, 26.44], [-4.75, -8.43, 25.66], [-1.69, -0.48, 25.5], [-4.41, -10.08, 24.56], [-6.95, -11.0, 24.75], [-1.53, -2.05, 43.85], [-6.21, -0.73, 43.75], [-6.94, -2.27, 42.75], [-10.02, -10.39, 42.78], [-4.94, -2.63, 41.98], [-3.32, -0.6, 41.94], [-6.83, -0.73, 41.34], [-1.53, -2.63, 41.34], [-4.88, -0.87, 40.51], [-5.21, -4.31, 40.5], [-3.24, -1.62, 39.53], [-5.86, -2.59, 39.57], [-0.62, -0.72, 38.75], [-8.53, -11.1, 38.78], [-6.94, -2.46, 37.82], [-10.21, -10.31, 37.81], [-6.73, -4.52, 36.9], [-5.07, -2.55, 36.88], [-8.6, -10.12, 36.43], [-6.75, -0.74, 36.45], [-4.88, -0.82, 35.52], [-5.12, -4.33, 35.52], [-4.18, -2.57, 34.58], [-6.81, -3.54, 34.56], [-1.53, -1.64, 33.8], [-5.93, -0.68, 33.78], [-6.88, -2.44, 32.84], [-10.16, -10.28, 32.84], [-4.99, -2.63, 31.91], [-3.33, -0.66, 31.93], [-6.83, -0.66, 31.47], [-1.46, -2.63, 31.46], [-4.94, -0.85, 30.54], [-5.18, -4.36, 30.54], [-3.26, -1.65, 29.59], [-5.93, -2.62, 29.62], [-0.6, -0.73, 28.8], [-8.53, -11.1, 28.83], [-6.96, -2.48, 27.85], [-10.21, -10.35, 27.9], [-6.75, -4.54, 26.91], [-5.09, -2.55, 27.02], [-8.66, -10.05, 26.5], [-6.79, -0.73, 26.44], [-4.89, -0.88, 25.58], [-5.07, -4.28, 25.48], [-4.14, -2.57, 24.72], [-6.83, -3.81, 24.45], [-5.05, -5.83, 43.85], [-2.69, -4.51, 43.75], [-3.42, -6.06, 42.75], [-2.98, -2.82, 42.78], [-8.46, -6.42, 41.98], [-6.84, -4.38, 41.94], [-3.31, -4.52, 41.34], [-5.05, -6.41, 41.34], [-8.4, -4.65, 40.51], [-8.72, -8.09, 40.5], [-6.76, -5.4, 39.53], [-2.34, -6.37, 39.57], [-4.14, -4.5, 38.75], [-1.49, -3.54, 38.78], [-3.42, -6.25, 37.82], [-3.18, -2.74, 37.81], [-3.22, -8.3, 36.9], [-8.59, -6.33, 36.88], [-1.56, -2.55, 36.43], [-3.23, -4.52, 36.45], [-8.4, -4.61, 35.52], [-8.64, -8.11, 35.52], [-7.7, -6.35, 34.58], [-3.29, -7.32, 34.56], [-5.05, -5.42, 33.8], [-2.42, -4.46, 33.78], [-3.37, -6.22, 32.84], [-3.12, -2.72, 32.84], [-8.51, -6.41, 31.91], [-6.84, -4.44, 31.93], [-3.31, -4.45, 31.47], [-4.98, -6.41, 31.46], [-8.45, -4.63, 30.54], [-8.7, -8.14, 30.54], [-6.78, -5.42, 29.57], [-2.37, -6.39, 29.62], [-4.13, -4.49, 28.81], [-1.51, -3.55, 28.8], [-3.44, -6.19, 27.9], [-3.16, -2.72, 27.83], [-3.27, -8.26, 27.01], [-8.6, -6.39, 26.95], [-1.56, -2.56, 26.39], [-3.2, -4.54, 26.49], [-8.39, -4.66, 25.53], [-8.63, -8.02, 25.69], [-7.69, -6.55, 24.65], [-3.19, -7.74, 24.44]], "largest_force_eV_per_A": 0.01}, "notes_on_the_results": {"warnings": ["The joined cell has rearranged, moving an atom of Cu in YCuO₂ by 1.4 Å, and another search could end elsewhere.", "The crystals have begun to react or mix, and the values include that. These atoms have lost at least half of their shortest bonds to their own crystal, and are bonded to the other: 1 Cu of YCuO₂ (from O to O) and 1 O of YCuO₂ (from Cu to Hf)."]}, "run_times": ["structure search with the learned potential PET-MAD and D3 (240 atoms): 404 s on 16 vCPUs (AMD EPYC).", "r²SCAN+rVV10 potentials and edges of a bulk crystal in our DFT code, 2 runs (8 to 24 atoms): 6 to 12 s each on 16 vCPUs (AMD EPYC, Intel Xeon).", "HSE06 band edges of a bulk crystal in our DFT code (8 atoms): 12 s on 16 vCPUs (AMD EPYC).", "HSE06 band edges of a bulk crystal in our DFT code (24 atoms): 25 s on 60 vCPUs (AMD EPYC).", "r²SCAN+rVV10 relaxation of a slab in our DFT code, 3 runs (96 to 240 atoms): 114 to 2,495 s each on 16 vCPUs (AMD EPYC, Intel Xeon).", "r²SCAN+rVV10 single point of a slab in our DFT code, 3 runs (96 to 240 atoms): 59 to 536 s each on 16 vCPUs (AMD EPYC, Intel Xeon)."]}